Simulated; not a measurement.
{"formula": "Cs8PI5", "space_group": "I-4", "property": "orbital make-up of the electronic states", "method": {"name": "r²SCAN+rVV10, with Löwdin's projections of the states", "program": "our DFT code", "known_error": "In our tests on 61 crystals, our DFT code and VASP agreed within 0.05 eV on a centre and 1 point on a share nine times in ten, but another choice of orbitals often changes a share by 10 to 60% of itself, and typically moves a centre by 0.1 eV, or by 0.3 for an early metal's d and 0.7 for a metal's p."}, "notes": ["Our DFT code projects the states on free atoms' orbitals, made orthogonal by Löwdin's method, and our own script averages over energy, so counts and shares are approximate.", "A shell's centre is the mean energy of the middle 80% of its filled states, over all its element's atoms, and its marks are the means around their 10% and 90% points. Its count includes its share of the bonds, so a formally empty shell has one too.", "Energies are from the valence-band top, and states are counted down to −17 eV. A shell may have gaps between its marks, so its centre is a mean and needn't be a level. Weight in a distant band can pull a mark far out, and the centre too.", "The shares of the highest filled and the lowest empty state are means over any states that are degenerate with them. Those within 0.3 eV can differ, since a flatter band nearby can outweigh that state.", "The empty d shell of Cs isn't projected on, so the other atoms' shares take in part of that weight.", "These states are calculated without spin–orbit coupling, which would split Cs 5p and I 5p."], "caution": "Some of these results are doubtful; see the notes after them.", "values": {"filled_shells": {"Cs 5p": {"electrons_per_atom": 6.0, "centre_eV": -10.12, "lower_mark_eV": -10.5, "upper_mark_eV": -9.8}, "P 3p": {"electrons_per_atom": 4.9, "centre_eV": -0.06, "lower_mark_eV": -0.1, "upper_mark_eV": 0.0}, "I 5p": {"electrons_per_atom": 5.7, "centre_eV": -3.88, "lower_mark_eV": -4.2, "upper_mark_eV": -3.6}}, "shares_within_0.3_eV_of_the_valence_band_top_percent": {"P 3p": 79, "I 5p": 1, "the rest": 20}, "shares_within_0.3_eV_of_the_conduction_band_bottom_percent": {"P 3p": 2, "I 5p": 2, "the rest": 96}, "shares_of_the_highest_filled_state_percent": {"P 3p": 81, "I 5p": 1, "the rest": 18}, "shares_of_the_lowest_empty_state_percent": {"the rest": 100}}, "structure": {"cell": {"a": 11.114, "c": 11.209}, "sites": [["Cs", "8g", 0.0733, 0.3038, 0.9487], ["Cs", "8g", 0.0767, 0.1628, 0.2706], ["P", "2a", 0, 0, 0], ["I", "2c", 0, 0.5, 0.25], ["I", "8g", 0.1167, 0.2455, 0.6124]], "relaxed_in": "r²SCAN+rVV10", "starting_structure": "a guess, made by putting other elements into another crystal's structure, and relaxing or resizing it with learned potentials"}, "ground_state": {"method": "r²SCAN+rVV10", "program": "our DFT code", "energy_above_hull_meV_per_atom": 3, "magnetic_order": "none"}, "notes_on_the_results": {"notes": ["The highest energy at which Cs 5p holds most of the states is −9.73 eV, and the next band begins 2.40 eV above that.", "The rest of the states lies in shells that aren't named, such as most elements' outer s, or in no orbital, as between the atoms. At the conduction-band bottom it is so large that the named shells are a poor description. Most metals' empty p shells aren't projected on, so their neighbours' counts and shares take in part of that weight.", "The remaining notes are on the crystal's structure and ground state.", "At its size, the gap in r²SCAN+rVV10 is typically 20 to 40% too narrow, by our tests, and can be under half the real one."]}, "run_times": {"this_property": ["Our DFT code, r²SCAN+rVV10 single point with density of states (14 atoms, 4×4×4 k-mesh, 7×7×7 k-mesh for the density of states): 2.3 min on 16 vCPUs (Intel Xeon)."]}}